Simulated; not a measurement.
{"property": "local vibrational modes of a defect", "host": "zinc-blende BAs", "formula": "BAs", "defect": "Be on a site of B paired with C on a site of As", "symbol": "Be_B–C_As", "charge": "-1", "method": "Plane-wave PAW DFT in VASP 6.6.1, in the meta-GGA r²SCAN, was to relax the defect in a supercell, of 64 sites with a 2×2×2 k-mesh, and find its modes by finite displacements. The form and spin that it starts from were the lowest at this charge in HSE06, in a search of many sites, shapes and spins in our DFT code, on an earlier build, in which this charge is stable for some Fermi levels. That leaves out states whose carrier spreads into the host's bands. Such a search misses a lower form in about 4% of cases.", "no_result_in_r²SCAN_in_that_cell": "Its highest filled level and its lowest empty one nearly coincide. So it has no wavenumbers here, which doesn't show that the real defect lacks local modes.", "run_times": ["r²SCAN relaxation, force constants and local modes, in VASP, with no result: 661 s on 32 vCPUs (AMD EPYC)."]}